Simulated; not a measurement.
{"reaction": "WOF4 + BH3 → WH(O)F3 + BH2F", "what": "Exchange of ligands in the gas: F on W changes places with H on the B of BH3.", "about": "One reaction of two uncharged molecules in the gas. The first is a precursor for atomic layer or chemical vapour deposition, a fragment of one or the product of its earlier exchanges, and the other a co-reactant, etchant, by-product or radical that it may meet. Such reactions run where doses overlap, and are only analogues of those on a surface. The reaction was listed by rule, so the same pair may react faster in another way, and its molecules may never have been made. Each is taken as a monomer, though some, such as BH3 and many of Al's, dimerise. Formulas show which atoms are joined, and no multiple bonds.", "method": {"program": "PySCF 2.15.1, in Gaussian basis sets with density fitting. Elements beyond Kr have scalar-relativistic core potentials, and lighter ones no relativity.", "search": "The learned potential OrbMol-v2 searched each molecule's shapes, conformers and spins. It sought the path from random guesses with the bonds half made, and by drawing the free molecules together, and followed each saddle down on both sides. Isomers of one complex are taken to interconvert freely.", "structures": "The lowest few forms of each molecule and the lowest path's saddles were relaxed in ωB97X-D3(BJ), in def2-TZVP with def2-SVP on C and H. So were that path's intermediates, and the reactants' complex and the deepest one where the potential binds them by over 34 kJ/mol, in one whole spin. That functional also gave the harmonic vibrations (by finite differences), the dipoles, the Mayer bond orders and the Hirshfeld charges, whose free atoms are spherical, spin-restricted Hartree–Fock ones. A structure that is marked as repeated is ωB97X-V's instead, as are its vibrations.", "energies": "Single points on those structures in def2-TZVPD, with no counterpoise correction. ωB97M-V is the main method, and each molecule has the spin that is lowest in it. Open shells are unrestricted, and so is a singlet saddle, pair's complex or molecule with a partly filled d shell, where ωB97X-D3(BJ) finds that lower. Those states were tested for stability only in that functional, from which the others start. The d⁰ molecules of Cr, Ru and Os were tested too, unless a doubt says otherwise, but are taken as open shells only where all four functionals prefer that by 8 kJ/mol or more, since exact exchange favours it. Other singlet molecules are restricted and untested. r²SCAN has no exact exchange, and usually puts barriers too low. Spin–orbit coupling is left out, but for the levels of free O, OH and halogen atoms, which are from separate first-order PBE0 runs in our DFT code.", "CCSD(T)": "On restricted Hartree–Fock orbitals with a frozen core, in def2-TZVPP, plus MP2's change on going to def2-QZVPP. It isn't extrapolated to a complete basis. Transition metals' outer s and p shells, and the d shells of Ga to Br and In to I, are correlated in these valence bases with no counterpoise correction, which overbinds their saddles and complexes (by up to 26 kJ/mol, or 39%, in a few tests in MP2).", "thermal_terms": "Ideal gases at 1 bar, of rigid rotors with unscaled harmonic vibrations, each in one conformer. The entropy of modes under about 100 cm⁻¹ is damped by Grimme's formula. All the methods share these terms.", "rates": "Transition-state theory from the free reactants over each saddle, with Eckart's tunnelling. That is in series with their meeting, as hard spheres 5 Å across, and with the products' parting, by detailed balance with such a meeting (or for a single product, with its falling apart at kT/h). They're forward rates, in the limit of high pressure, with any complex in a steady state. An error of 10 kJ/mol changes one eightfold at 300 °C. The shared entropies' error can be tenfold too, and isn't in the spread."}, "known_errors": ["Against measurements on small molecules, ωB97M-V missed three of our five marks. Its reaction enthalpies are off by 7 kJ/mol on average (8%) in 27 cases with no transition metal, which passed, and by 20 (24%) in 14 with one, which missed. Its 16 rates of abstraction are off threefold on average, which passed. Its 12 other rates are off twentyfold, and their changes between like cases by 106%, which missed. The worst are its only two of transition metals: Ti(NMe2)4 with NH3 is ten million times too slow, for no known reason, and Fe(CO)4 with H2, which changes spin, 20,000 times too fast. Its 20 activation energies are off by 7 kJ/mol (42%), which missed. In that order CCSD(T), which lacks that Ti case, is off by 6%, 16%, elevenfold, eightfold and 21%. Four more cases have no calculated rate. Nearly all the rates are of silanes and germanes, and none is of Mo, W, Ru, Rh or Ir, nor of an exchange between centres, a silylation, an addition to an oxo or a transfer of O.", "In 47 random cases with a rate, most of them small, a separate search from other random starts gave one over ten times higher in 1 (2%), by 300,000 times, and over ten times lower in 2.", "DFT refines only the potential's lowest saddle for a stage, unless that fails. "], "molecules": {"WOF4": {"spin": "singlet", "reacting_bonds": ["W–F 1.85 Å, order 1.02"], "charges_e": ["W +1.01"], "dipole_D": 0.39, "symmetry_number": 4}, "BH3": {"spin": "singlet", "reacting_bonds": ["B–H 1.20 Å, order 0.98"], "charges_e": ["B +0.18"], "dipole_D": 0.0, "symmetry_number": 6}, "WH(O)F3": {"spin": "singlet", "reacting_bonds": ["W–H 1.71 Å, order 0.94"], "charges_e": ["W +0.90"], "dipole_D": 0.6, "symmetry_number": 1}, "BH2F": {"spin": "singlet", "reacting_bonds": ["B–F 1.32 Å, order 1.21"], "charges_e": ["B +0.26"], "dipole_D": 0.79, "symmetry_number": 2}}, "reaction_enthalpy_at_298_K_kJ_mol": {"ωB97M-V": -18.7, "PW6B95-D3(BJ)": -20.3, "PBE0-D3(BJ)": -18.4, "r²SCAN-D4": -5.2, "CCSD(T)": -16.2, "range": "15.1 kJ/mol, 96% of their mean size", "signs": "agree"}, "of_which_zero_point_kJ_mol": 4.5, "reaction_entropy_at_298_K_J_mol_K": 29.6, "ωB97M-V_reaction_free_energy_at_1_bar_kJ_mol": {"100 °C": -29.8, "200 °C": -32.6, "300 °C": -35.4, "400 °C": -38.1}, "paths": [{"whole_spin": "singlet", "tries": 192, "path": "The lowest that one search found. A lower one may exist.", "another_search": "Those tries were in two searches, and the other's path is 4.7 powers of ten slower at 300 °C in ωB97M-V.", "stages": [{"no_barrier": "On the potential the free reactants can fall together into an intermediate with both the old and the new bonds with no barrier. ωB97X-D3(BJ) single points at 15 places on that approach, from +0 to -51 kJ/mol over those molecules in their lowest spins, show none over 4 kJ/mol, though one between two of them wouldn't show, and that functional and basis tend to bind more than ωB97M-V does."}, {"saddle_between": "an intermediate with both the old and the new bonds and the products' complex, by descents in DFT", "imaginary_mode_cm-1": "86i", "enthalpy_over_the_free_reactants_at_298_K_kJ_mol": {"ωB97M-V": -35.8, "PW6B95-D3(BJ)": -35.0, "PBE0-D3(BJ)": -30.7, "r²SCAN-D4": -23.9, "CCSD(T)": -34.4, "range": "11.9 kJ/mol, 37% of their mean size", "signs": "agree"}, "of_which_zero_point_kJ_mol": 8.0, "entropy_at_298_K_J_mol_K": -115.0, "parting": ["W–F 2.60 Å, order 0.09", "B–H 2.58 Å, order 0.00"], "forming": ["W–H 1.73 Å, order 0.92", "B–F 1.35 Å, order 1.02"], "charge_on_the_first_reactants_atoms_e": -0.09, "structure_Å": "W 0.00 0.00 0.00; F -0.11 0.67 -2.51; F 0.49 -1.52 -0.98; F 1.67 0.75 -0.27; F -1.78 -0.28 -0.40; O 0.01 -0.23 1.65; B -0.29 1.99 -2.71; H -1.36 2.33 -3.12; H -0.49 1.65 -0.16; H 0.63 2.71 -2.48"}]}], "rates": {"caution": "Some of these results are doubtful; see the notes after them.", "°C": [100, 200, 300, 400], "log10_rate_constant_cm3_per_molecule_and_s": {"ωB97M-V": [-9.2, -9.2, -9.4, -9.6], "PW6B95-D3(BJ)": [-9.2, -9.3, -9.4, -9.6], "PBE0-D3(BJ)": [-9.3, -9.4, -9.6, -9.9], "r²SCAN-D4": [-9.5, -9.8, -10.1, -10.4], "CCSD(T)": [-9.2, -9.3, -9.4, -9.7], "range": [0.3, 0.6, 0.7, 0.8]}, "ωB97M-V_log10_chance_per_collision": [0.0, -0.1, -0.2, -0.5], "ωB97M-V_limited_at_300_°C_by": "the reactants' meeting, so this is only a ceiling, and the need to line up can make the real rate far lower", "ωB97M-V_tunnelling_factor_at_the_highest_saddle": [1.0, 1.0, 1.0, 1.0], "notes_on_the_results": {"caution": ["The other search's path has a saddle, whose enthalpy in ωB97M-V is +9 kJ/mol over the free reactants, and gives a log10 rate constant of -14.1 at 300 °C. The path here may go through as narrow a pass, whose entropy its ceiling leaves out, so the real rate may be as low as that."]}}, "doubts": ["Some of these results are doubtful; see the notes after them."], "notes_on_the_results": {"doubts": ["Its highest saddle lies below the free reactants in electronic energy, where transition-state theory overstates the rate.", "The other search's path has a saddle, whose enthalpy in ωB97M-V is +9 kJ/mol over the free reactants, and gives a log10 rate constant of -14.1 at 300 °C. The path here may go through as narrow a pass, whose entropy its ceiling leaves out, so the real rate may be as low as that."]}, "run_times": ["search over shapes, conformers and spins, with the learned potential OrbMol-v2, 4 runs (4 to 6 atoms): 12 to 19 s each on 4 vCPUs (AMD EPYC).", "ωB97X-D3(BJ) relaxations and vibrations, and single points in four functionals, in PySCF, 2 runs (6 atoms): 139 to 185 s each on 8 vCPUs (AMD EPYC, Intel Xeon).", "ωB97X-D3(BJ) relaxations and vibrations, and single points in four functionals, in PySCF, 2 runs (4 atoms): 14 to 30 s each on 4 vCPUs (AMD EPYC).", "search for a reaction's path, with the learned potential OrbMol-v2, 2 runs (10 atoms): 217 to 305 s each on 16 vCPUs (AMD EPYC).", "ωB97X-D3(BJ) saddle search and vibrations, and single points in four functionals, in PySCF, 3 runs (10 atoms): 1,031 to 1,357 s each on 8 vCPUs (AMD EPYC).", "ωB97X-D3(BJ) relaxation of a complex, its vibrations, and single points in four functionals, in PySCF, 2 runs (10 atoms): 428 to 449 s each on 8 vCPUs (AMD EPYC, Intel Xeon).", "ωB97X-V relaxation of a complex, its vibrations, and single points in four functionals, in PySCF, 2 runs (10 atoms): 420 to 622 s each on 32 vCPUs (AMD EPYC).", "CCSD(T) in a triple-zeta basis, and MP2 in that and a quadruple-zeta one, in PySCF, 3 runs (10 atoms): 1,142 to 1,595 s each on 16 vCPUs (AMD EPYC).", "ωB97X-D3(BJ) single points along a path, in PySCF (10 atoms): 305 s on 8 vCPUs (Intel Xeon).", "CCSD(T) in a triple-zeta basis, and MP2 in that and a quadruple-zeta one, in PySCF, 2 runs (6 atoms): 277 to 486 s each on 8 vCPUs (AMD EPYC).", "CCSD(T) in a triple-zeta basis, and MP2 in that and a quadruple-zeta one, in PySCF, 2 runs (4 atoms): 5 to 11 s each on 4 vCPUs (AMD EPYC)."]}